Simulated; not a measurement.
{"title": "Ordered monolayers of R–COOH (R = octadecyl) on bare monoclinic ZrO₂(-111)", "method": "Plane-wave PAW DFT in VASP 6.6.1, at 0 K with no vibrations. rev-vdW-DF2 relaxed the structures, and r²SCAN+rVV10, optB88-vdW and BEEF-vdW are single points on those. The three vdW-DFs use VASP's recommended PAW datasets at 500 eV, and r²SCAN+rVV10 harder ones at 600 eV. The single points have real-space projectors, a dipole correction and on a metal a finer mesh of k-points than the relaxations. Smearing is Gaussian, of 0.15 eV on a metal and otherwise 0.03, and energies are extrapolated to none. At each density, rigid molecules with extended chains were packed from random starts, the learned potential PET-MAD-S with D3 relaxed and varied the best of those, and DFT relaxed the lowest few. The free molecule is the lowest of up to four conformers, with its chain extended. A second search on the potential began from the lowest arrangements of the heads and their protons that it had found with ethyl tails.", "known_errors": "This kind of calculation missed our marks against measured monolayers, each of which was compared at its measured density, or else at the one with the lowest energy per molecule. For 33 layers the change of work function was off by 0.5 to 0.6 eV (69 to 87%, by the functional), mostly too negative, which is about as poor as guessing one value. Only 8 of those were measured from a clean face, and there rev-vdW-DF2 was off by 0.4 eV (56%). The tilts of 22 were off by 23° (109%), mostly too large. The thicknesses of 13 were off by 18%, and the densities of 18 by 19%, both mostly too small. The energies are unchecked. A second, harder search of 55 random layers found a packing over 0.1 eV lower for 3 of them, by up to 0.3 eV (16%). It moved their changes of work function, which depend strongly on the packing, by about 0.14 eV (12%) on average, and by up to 1.6 eV. Finer k-points moved 16 layers' energies by at most 0.02 eV (0.3% on average). The layer is a perfect crystal with at most three molecules in its cell, on a flat face. So small a cell can space the heads unevenly, which overstates a layer's crowding. A real layer has disordered chains, domains and pinholes, and may rebuild the face, as thiolates do on Cu, Ag and Au by binding adatoms. The search started from the stated form of the head, with acidic protons free to move, so another form may be lower. No barrier to forming the layer, or to its falling apart, was calculated. The energies leave out the entropy that a gas loses on binding, and any solvent, so they don't by themselves say which density forms. ", "face": {"name": "bare monoclinic ZrO₂(-111)", "made": "The slab was cut from the bulk crystal, with 3 trilayers, of which the lowest is held. Its back is bare and relaxed. It keeps the lattice constants of r²SCAN+rVV10, and was relaxed again in each layer's own cell."}, "molecule": {"formula": "C₁₉H₃₈O₂", "smiles": "OC(=O)CCCCCCCCCCCCCCCCCC", "R": "octadecyl"}, "equation": "R–COOH → RCOO* + H*", "notation": "* marks what is on the face, and a negative energy is downhill from the clean face and the gas. The H* is on one of the face's anions. A tilt is from the face's normal, and the thickness runs from the clean face's highest atom to each molecule's highest, both other than H, and is averaged over the cell's molecules. The change of work function is that of the vacuum level over the face, against that under the slab. It leaves out band bending.", "layers": [{"molecules_per_nm²": 4.51, "area_per_molecule_Å²": 22.2, "molecules_in_the_cell": 2, "k_points": "3×3", "energy_of_the_equation_per_molecule_eV": {"rev-vdW-DF2": -3.35, "r²SCAN+rVV10": -3.6, "optB88-vdW": -4.11, "BEEF-vdW": -2.46}, "energy_per_area_in_rev-vdW-DF2_eV_per_nm²": -15.1, "tilt_of_each_tail_degrees": [42, 42], "thickness_Å": 19.0, "gauche_bonds_within_the_cell's_tails": 0, "each_molecule's_bonds_to_the_face_Å": ["O–Zr 2.17, O–Zr 2.22", "O–Zr 2.26"], "packings_relaxed_with_the_potential": 476, "DFT's_other_packings_above_it_eV_per_molecule": [0.12, 0.14]}, {"molecules_per_nm²": 2.25, "area_per_molecule_Å²": 44.3, "molecules_in_the_cell": 1, "k_points": "3×3", "energy_of_the_equation_per_molecule_eV": {"rev-vdW-DF2": -3.7, "r²SCAN+rVV10": -4.0, "optB88-vdW": -4.41, "BEEF-vdW": -3.0}, "energy_per_area_in_rev-vdW-DF2_eV_per_nm²": -8.3, "tilt_of_each_tail_degrees": [67], "thickness_Å": 10.5, "gauche_bonds_within_the_cell's_tails": 0, "each_molecule's_bonds_to_the_face_Å": ["O–Zr 2.21, O–Zr 2.26"], "packings_relaxed_with_the_potential": 236, "DFT's_other_packings_above_it_eV_per_molecule": [0.1, 0.13]}], "between_the_densities": {"molecules_per_nm²_with_the_lowest_energy_per_molecule": {"rev-vdW-DF2": 2.25, "r²SCAN+rVV10": 2.25, "optB88-vdW": 2.25, "BEEF-vdW": 2.25}, "one_density_is_within_0.05_eV_of_the_lowest_in_every_method": true, "energy_of_each_added_molecule_eV": {"from 2.25 to 4.51 per nm²": {"rev-vdW-DF2": -3.0, "r²SCAN+rVV10": -3.2, "optB88-vdW": -3.8, "BEEF-vdW": -1.9}}, "note": "An added molecule's energy is a small difference between two layers, which magnifies their errors several times."}, "structure_of_one_layer": {"molecules_per_nm²": 4.51, "cell_Å": [[6.32, 3.705, 0.0], [-5.65, 3.705, 0.0], [0.0, 0.0, 54.0]], "atoms_Å": ["O -3.97 3.23 1.00 held", "O 5.03 4.15 1.45 held", "O -1.21 4.24 1.54 held", "Zr -2.44 2.35 1.90 held", "O 2.58 4.36 1.93 held", "Zr 3.83 2.60 2.15 held", "Zr 0.66 3.83 2.43 held", "O 1.80 2.03 2.14 held", "Zr 0.59 0.35 2.43 held", "O 0.23 5.85 2.95 held", "O -0.56 2.26 3.15 held", "O -3.38 3.10 3.50 held", "O 3.77 2.97 4.14", "O 1.05 3.92 4.53", "O 0.24 0.31 4.75", "Zr -0.11 5.78 5.08", "O -1.40 4.17 5.22", "Zr -0.27 2.31 5.32", "Zr -3.36 3.57 5.51", "O -2.22 1.73 5.62", "Zr 2.82 3.85 5.78", "O 1.80 1.88 6.05", "O 1.67 5.69 6.31", "O 4.51 2.90 6.67", "O -0.23 2.78 7.38", "O -3.00 3.70 7.72", "O 2.46 3.74 7.91", "Zr 1.48 1.78 8.19", "O 0.19 0.19 8.30", "Zr 2.00 5.76 8.49", "Zr 4.55 3.38 8.71", "O 0.04 5.17 8.77", "Zr -1.25 3.56 9.03", "O -2.30 1.65 9.16", "O -2.44 5.46 9.51", "O 0.50 2.57 9.87", "O 1.12 -1.09 10.58", "C 0.08 -0.80 11.27", "O -1.02 -0.39 10.80", "C 0.20 -0.99 12.76", "C 0.98 -2.26 13.12", "C 1.07 -2.49 14.62", "C 1.86 -3.74 14.99", "C 1.95 -3.97 16.50", "C 2.73 -5.22 16.89", "C 2.84 -5.42 18.40", "C 3.62 -6.67 18.79", "C 3.72 -6.87 20.30", "C 4.50 -8.12 20.70", "C 4.60 -8.32 22.22", "C 5.38 -9.57 22.62", "C 5.48 -9.76 24.14", "C 6.25 -11.01 24.54", "C 6.35 -11.20 26.06", "C 7.13 -12.44 26.47", "C 7.23 -12.64 27.98", "C 8.01 -13.89 28.37", "H -0.81 -0.99 13.20", "H 0.72 -0.09 13.16", "H 1.99 -2.20 12.68", "H 0.50 -3.13 12.63", "H 0.05 -2.56 15.05", "H 1.54 -1.61 15.11", "H 1.40 -4.62 14.50", "H 2.88 -3.67 14.56", "H 0.93 -4.03 16.92", "H 2.42 -3.08 16.97", "H 3.75 -5.16 16.46", "H 2.26 -6.11 16.43", "H 3.31 -4.53 18.86", "H 1.82 -5.47 18.83", "H 3.14 -7.56 18.33", "H 4.63 -6.63 18.36", "H 4.19 -5.98 20.76", "H 2.70 -6.92 20.74", "H 5.52 -8.08 20.27", "H 4.02 -9.01 20.25", "H 5.07 -7.42 22.67", "H 3.58 -8.37 22.65", "H 6.40 -9.52 22.19", "H 4.91 -10.46 22.17", "H 5.95 -8.86 24.59", "H 4.46 -9.80 24.56", "H 7.27 -10.96 24.12", "H 5.78 -11.90 24.09", "H 6.81 -10.30 26.51", "H 5.33 -11.25 26.48", "H 6.66 -13.34 26.01", "H 8.15 -12.40 26.03", "H 7.70 -11.74 28.43", "H 6.21 -12.68 28.41", "H 8.08 -14.02 29.46", "H 9.04 -13.85 27.97", "H 7.54 -14.79 27.95", "O -2.86 5.15 11.93", "C -2.07 4.18 12.18", "O -1.41 3.55 11.28", "C -1.88 3.80 13.64", "C -1.07 2.54 13.95", "C -0.98 2.31 15.46", "C -0.19 1.07 15.88", "C -0.10 0.88 17.39", "C 0.68 -0.37 17.82", "C 0.77 -0.56 19.33", "C 1.54 -1.82 19.74", "C 1.64 -2.01 21.26", "C 2.43 -3.27 21.66", "C 2.53 -3.47 23.17", "C 3.31 -4.72 23.58", "C 3.42 -4.91 25.09", "C 4.20 -6.16 25.50", "C 4.30 -6.35 27.02", "C 5.08 -7.60 27.43", "C 5.17 -7.79 28.95", "C 5.94 -9.05 29.35", "H -2.89 3.73 14.09", "H -1.42 4.68 14.13", "H -0.05 2.64 13.52", "H -1.52 1.67 13.45", "H -2.00 2.24 15.88", "H -0.52 3.20 15.94", "H -0.65 0.17 15.42", "H 0.84 1.12 15.46", "H -1.12 0.83 17.81", "H 0.36 1.77 17.85", "H 1.70 -0.33 17.39", "H 0.21 -1.27 17.37", "H 1.25 0.33 19.79", "H -0.25 -0.60 19.76", "H 1.07 -2.71 19.29", "H 2.56 -1.77 19.32", "H 2.12 -1.12 21.72", "H 0.62 -2.06 21.69", "H 3.44 -3.22 21.23", "H 1.95 -4.16 21.21", "H 3.00 -2.58 23.63", "H 1.51 -3.52 23.61", "H 4.33 -4.67 23.14", "H 2.84 -5.61 23.12", "H 3.89 -4.02 25.54", "H 2.40 -4.96 25.52", "H 5.22 -6.11 25.08", "H 3.74 -7.05 25.05", "H 4.76 -5.46 27.47", "H 3.27 -6.40 27.44", "H 4.61 -8.50 26.98", "H 6.10 -7.56 27.00", "H 5.65 -6.90 29.40", "H 4.15 -7.84 29.37", "H 6.00 -9.16 30.45", "H 6.98 -9.02 28.97", "H 5.47 -9.96 28.95", "H 0.48 2.35 10.82", "H -2.66 5.43 10.58"]}, "run_times": ["rev-vdW-DF2 relaxation of a molecule in VASP, with the learned potential PET-MAD-S choosing the steps, 2 runs (59 atoms): 527 to 528 s each on 32 vCPUs (AMD EPYC).", "single points of a molecule in VASP, in rev-vdW-DF2, optB88-vdW, BEEF-vdW (59 atoms): 360 s on 32 vCPUs (Intel Xeon).", "single points of a molecule in VASP, in r²SCAN+rVV10 (59 atoms): 431 s on 32 vCPUs (AMD EPYC).", "search over packings with the learned potential PET-MAD-S and D3, 6 runs (58 to 154 atoms): 564 to 3,012 s each on 32 vCPUs (AMD EPYC, Intel Xeon).", "rev-vdW-DF2 relaxation in VASP, with the learned potential PET-MAD-S choosing the steps, 6 runs (95 to 154 atoms): 691 to 1,966 s each on 32 vCPUs (AMD EPYC).", "rev-vdW-DF2 relaxation in VASP, with the learned potential PET-MAD-S choosing the steps, 3 runs (36 atoms): 1,036 to 1,502 s each on 16 vCPUs (AMD EPYC, Intel Xeon).", "single points in VASP, in rev-vdW-DF2, optB88-vdW, BEEF-vdW, 2 runs (95 to 154 atoms): 1,113 to 1,674 s each on 32 vCPUs (AMD EPYC).", "single points in VASP, in r²SCAN+rVV10, 3 runs (36 to 154 atoms): 782 to 2,386 s each on 32 vCPUs (AMD EPYC).", "single points in VASP, in rev-vdW-DF2, with spin, 2 runs (95 to 154 atoms): 777 to 1,086 s each on 32 vCPUs (AMD EPYC).", "single points in VASP, in rev-vdW-DF2, optB88-vdW, BEEF-vdW (36 atoms): 711 s on 16 vCPUs (AMD EPYC).", "search over packings with the learned potential PET-MAD-S and D3, 6 runs (47 to 95 atoms): 228 to 828 s each on 16 vCPUs (AMD EPYC)."]}